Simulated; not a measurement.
{"property": "wetting of a surface by a metal: the energies of its first pseudomorphic layers", "metal": "V", "substrate": "Ta(100)", "series": ["Whole layers on Ta(100), by the metal", "Whole layers of V, by the substrate"], "slab": "The slab was cut from the bulk crystal, and its lowest 2 atoms are held. Its cell has 10 atoms.", "method": "Plane-wave PAW DFT, with a dipole correction, a 15×15 k-mesh and 0.15 eV of Gaussian smearing, from which the energies are extrapolated to none. r²SCAN+rVV10 (cutoff 450 eV) chose the structures. PBEsol (420 eV), rev-vdW-DF2 (420 eV) and RPBE (420 eV) relaxed those again wherever they give a value, with no wider search. Each of these has its own lattice constant. In the DFT code each final energy had a search for lower electronic states with collinear spins, which doesn't try every magnetic order. There is no spin–orbit, zero-point or thermal term, and no vibrations were calculated. The free atom is in each method's lowest state, which needn't be the real atom's.", "search": "Each layer has one atom in the face's smallest cell. It was relaxed from each deep hollow of the best stack so far. Each method then relaxed the best again from a shifted start with no symmetry, while the other places may be saddles. The buried layer began as the first, with its atom and the substrate's top one swapped. The face's smallest cell allows nothing with a longer period, such as a slightly denser or looser layer, a dislocation, a ripple, or an alloy or antiferromagnetic order within a layer, any of which could lie lower. The clean face is unreconstructed too, which favours wetting where the real one reconstructs.", "definitions": "A layer's energy is the best stack's with it less the best without it, for each atom, over the unstrained bulk metal. If the first is negative, a whole layer is lower than large islands on this bare surface, so the metal wets it in equilibrium. If it's positive, this pseudomorphic layer alone doesn't wet.", "known_errors": "This method missed our own mark against measurements. In r²SCAN+rVV10 the first layer's sign gave the observed growth in 29 of 35 pairs, and wrongly said 'wets' in 1 and 'does not wet' in 5, while guessing that metals alone are wetted gets 29. Most of the latter misses are cobalt's. Real growth needn't be in equilibrium, and no nitride or carbide was among those pairs. On twelve of their own faces, metals' layers, which should be zero, were within 0.04 eV of it (about 1% of their cohesive energies). The smallest cell can hold a layer that isn't stable. Growing a stack layer by layer can miss a lower one. ", "doubts": ["Some of these results are doubtful; see the notes after them."], "layers'_energies_over_the_bulk_metal_eV": {"layer 1": {"r²SCAN+rVV10": -0.05, "PBEsol": 0.03, "rev-vdW-DF2": 0.04, "RPBE": 0.01}, "layer 2": {"r²SCAN+rVV10": -0.03, "PBEsol": 0.2, "rev-vdW-DF2": 0.17, "RPBE": 0.14}, "layer 3": {"r²SCAN+rVV10": 0.13, "PBEsol": 0.16, "rev-vdW-DF2": 0.14, "RPBE": 0.13}}, "agreement_on_the_sign": {"layer 1": "too close to tell, as a value is within 0.04 eV of zero", "layer 2": "too close to tell, as a value is within 0.04 eV of zero", "layer 3": "all 4 methods agree"}, "first_layer's_change_of_the_surface_energy_J_per_m2": {"r²SCAN+rVV10": -0.07, "PBEsol": 0.05, "rev-vdW-DF2": 0.06, "RPBE": 0.01}, "first_layer's_binding_against_free_atoms_eV": {"r²SCAN+rVV10": 4.96, "PBEsol": 5.94, "rev-vdW-DF2": 5.52, "RPBE": 4.83}, "first_layer_buried_under_the_substrate's_top_layer_over_lying_on_it_eV": {"r²SCAN+rVV10": 0.09, "PBEsol": 0.02, "rev-vdW-DF2": -0.01, "RPBE": 0.04}, "free_atom's_unpaired_electrons": {"r²SCAN+rVV10": 5.0, "PBEsol": 5.0, "rev-vdW-DF2": 5.0, "RPBE": 5.0}, "bulk_metal_cohesive_energy_eV": {"r²SCAN+rVV10": 4.91, "PBEsol": 5.97, "rev-vdW-DF2": 5.56, "RPBE": 4.83}, "in_r²SCAN+rVV10": {"surface_cell_ang": [[3.294, 0.0], [0.0, 3.294]], "bulk_metal": "bcc, with a = 2.975 Å", "principal_strains_of_the_layers_percent": {"against its own bcc (100)": [10.7, 10.7]}, "clean_slab": {"work_function_eV": 3.91}, "with 1 layer": {"neighbours_beneath_from_the_first_layer_up": ["4 Ta at 2.70 Å and 1 Ta at 3.05 Å, and straight above Ta at a depth of 3.05 Å"], "bader_charges_from_the_first_layer_up_e": [0.1], "Hirshfeld_moments_from_the_first_layer_up_muB": [2.1], "top_layer's_d_band_centre_within_-10_to_8_eV_of_the_Fermi_level_eV": 1.02, "work_function_eV": 3.48, "atoms_ang": ["Ta 0.000 0.000 2.000", "Ta 1.647 1.647 3.647", "Ta 0.000 0.000 5.258", "Ta 1.647 1.647 6.947", "Ta 0.000 0.000 8.585", "Ta 1.647 1.647 10.229", "Ta 0.000 0.000 11.892", "Ta 1.647 1.647 13.535", "Ta 0.000 0.000 15.155", "Ta 1.647 1.647 16.834", "V 3.294 3.294 18.209"]}, "with 2 layers": {"neighbours_beneath_from_the_first_layer_up": ["4 Ta at 2.79 Å and 1 Ta at 3.19 Å, and straight above Ta at a depth of 3.19 Å", "4 V at 2.61 Å and 1 Ta at 2.71 Å, and straight above Ta at a depth of 2.71 Å"], "bader_charges_from_the_first_layer_up_e": [0.18, -0.12], "Hirshfeld_moments_from_the_first_layer_up_muB": [1.48, -2.11], "top_layer's_d_band_centre_within_-10_to_8_eV_of_the_Fermi_level_eV": 1.0, "work_function_eV": 3.8, "atoms_ang": ["Ta 0.000 0.000 2.000", "Ta 1.647 1.647 3.647", "Ta 0.000 0.000 5.257", "Ta 1.647 1.647 6.947", "Ta 0.000 0.000 8.582", "Ta 1.647 1.647 10.224", "Ta 0.000 0.000 11.884", "Ta 1.647 1.647 13.540", "Ta 0.000 0.000 15.172", "Ta 1.647 1.647 16.826", "V 3.294 3.294 18.363", "V 4.941 4.941 19.541"]}, "with 3 layers": {"neighbours_beneath_from_the_first_layer_up": ["4 Ta at 2.76 Å and 1 Ta at 3.13 Å, and straight above Ta at a depth of 3.13 Å", "4 V at 2.70 Å and 1 Ta at 2.85 Å, and straight above Ta at a depth of 2.85 Å", "1 V at 2.54 Å and 4 V at 2.61 Å, and straight above V at a depth of 2.54 Å"], "bader_charges_from_the_first_layer_up_e": [0.29, 0.14, -0.21], "Hirshfeld_moments_from_the_first_layer_up_muB": [-0.01, -1.31, 2.21], "top_layer's_d_band_centre_within_-10_to_8_eV_of_the_Fermi_level_eV": 0.97, "work_function_eV": 3.73, "atoms_ang": ["Ta 0.000 0.000 2.000", "Ta 1.647 1.647 3.647", "Ta 0.000 0.000 5.257", "Ta 1.647 1.647 6.948", "Ta 0.000 0.000 8.585", "Ta 1.647 1.647 10.228", "Ta 0.000 0.000 11.888", "Ta 1.647 1.647 13.542", "Ta 0.000 0.000 15.188", "Ta 1.647 1.647 16.833", "V 3.294 3.294 18.322", "V 4.941 4.941 19.678", "V 6.588 6.588 20.857"]}, "with the buried layer": {"top_atoms_ang": ["Ta 1.647 1.647 13.528", "Ta 0.000 0.000 15.217", "V 1.647 1.647 16.779", "Ta 3.294 3.294 18.061"]}}, "notes_on_the_results": {"doubts": ["The program questioned the state or energy of the free atom in PBEsol (fractionally_occupied_shell) and the free atom in rev-vdW-DF2 (fractionally_occupied_shell)."]}, "run_times": ["r²SCAN+rVV10 relaxation of a bulk metal in the DFT code, 2 runs (1 atoms): 10 to 12 s each on 8 vCPUs (AMD EPYC).", "r²SCAN+rVV10 relaxation of a clean slab (10 atoms): 170 s on 16 vCPUs (AMD EPYC).", "r²SCAN+rVV10 relaxation of whole layers, with the search for lower states, in the DFT code, 4 runs (11 to 13 atoms): 380 to 835 s each on 8 vCPUs (AMD EPYC).", "r²SCAN+rVV10 relaxation of whole layers from a shifted start, with no symmetry, in the DFT code, 8 runs (11 to 13 atoms): 111 to 699 s each on 8 vCPUs (AMD EPYC, Intel Xeon).", "PBEsol relaxation of a bulk metal in the DFT code, 2 runs (1 atoms): 8 to 11 s each on 8 vCPUs (AMD EPYC).", "PBEsol relaxation of a clean slab (10 atoms): 13 s on 16 vCPUs (AMD EPYC).", "PBEsol relaxation of whole layers, with the search for lower states, in the DFT code, 4 runs (11 to 13 atoms): 205 to 617 s each on 8 vCPUs (AMD EPYC).", "PBEsol relaxation of whole layers from a shifted start, with no symmetry, in the DFT code, 4 runs (11 to 13 atoms): 104 to 381 s each on 8 vCPUs (AMD EPYC).", "rev-vdW-DF2 relaxation of a bulk metal in the DFT code, 2 runs (1 atoms): 11 s each on 8 vCPUs (AMD EPYC).", "rev-vdW-DF2 relaxation of a clean slab (10 atoms): 19 s on 16 vCPUs (AMD EPYC).", "rev-vdW-DF2 relaxation of whole layers, with the search for lower states, in the DFT code, 4 runs (11 to 13 atoms): 209 to 461 s each on 8 vCPUs (AMD EPYC).", "rev-vdW-DF2 relaxation of whole layers from a shifted start, with no symmetry, in the DFT code, 4 runs (11 to 13 atoms): 127 to 480 s each on 8 vCPUs (AMD EPYC).", "RPBE relaxation of a bulk metal in the DFT code, 2 runs (1 atoms): 9 to 10 s each on 8 vCPUs (AMD EPYC).", "RPBE relaxation of a clean slab (10 atoms): 15 s on 16 vCPUs (AMD EPYC).", "RPBE relaxation of whole layers, with the search for lower states, in the DFT code, 4 runs (11 to 13 atoms): 169 to 254 s each on 8 vCPUs (AMD EPYC).", "RPBE relaxation of whole layers from a shifted start, with no symmetry, in the DFT code, 4 runs (11 to 13 atoms): 117 to 293 s each on 8 vCPUs (AMD EPYC).", "r²SCAN+rVV10 single point of a clean slab, with the search for lower states, in the DFT code (10 atoms): 134 s on 16 vCPUs (AMD EPYC).", "r²SCAN+rVV10 states of a free atom in the DFT code (1 atoms): 68 s on 8 vCPUs (AMD EPYC).", "PBEsol single point of a clean slab, with the search for lower states, in the DFT code (10 atoms): 64 s on 16 vCPUs (AMD EPYC).", "PBEsol states of a free atom in the DFT code (1 atoms): 22 s on 8 vCPUs (AMD EPYC).", "rev-vdW-DF2 single point of a clean slab, with the search for lower states, in the DFT code (10 atoms): 68 s on 16 vCPUs (AMD EPYC).", "rev-vdW-DF2 states of a free atom in the DFT code (1 atoms): 48 s on 8 vCPUs (AMD EPYC).", "RPBE single point of a clean slab, with the search for lower states, in the DFT code (10 atoms): 77 s on 16 vCPUs (AMD EPYC).", "RPBE states of a free atom in the DFT code (1 atoms): 31 s on 8 vCPUs (AMD EPYC)."]}